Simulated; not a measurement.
{"material": "I-4 BPO₄(100) on Fm-3m AgCl(110)", "family": "junctions of semiconductors and insulators", "design": {"substrate": "AgCl", "film": "BPO4", "fit": 1}, "method": "One abrupt interface between two stoichiometric slabs in vacuum, at 0 K, with the film strained to the substrate. Indices are on the axes of each space group's standard setting. Each crystal was relaxed beforehand in r²SCAN+rVV10 in VASP. The learned potential PET-MAD ranked its faces and endings, and with D3 chose the arrangement, and but for magnetic metals and some other magnets set the film's thinning and inner displacements and each slab's far face, which DFT holds as they are. r²SCAN+rVV10 in our DFT code (PAW, 480 eV, dipole correction) relaxed up to 6 Å on each side of the interface, and the same atoms of each slab alone, for up to three pairs of endings. The values are those of the pair with the highest work of separation less the cost of its two cuts, which is the potential's less what the bare slabs gain in DFT. Band edges are those of the unstrained bulk crystals in HSE06, plus any spin–orbit shift from r²SCAN in VASP, lined up by the atoms' potentials in each slab's middle, and followed to the interface along any field there.", "check_against_measurements": {"summary": "The valence offsets were compared with published measurements on 103 pairs, whatever face was measured, and the conduction offsets on 40, many of them derived from measured gaps. They were 0.91 and 0.93 eV off (root mean square). Half of the valence offsets were within 0.38 eV, but 19 missed by over 1 eV, and the worst by 3.9 eV. Sorted afterwards, those with a face that is said to be made neutral by a partly filled plane, or with a warning of a field, did no better than predicting no change, and those with a gap of over 6 eV were about 1.2 eV off. The work and the dipole are unchecked. About a fifth of the library was added after this comparison: most of its magnets, ordered alloys and semimetals, every crystal of over 24 atoms, and those with Pr, Nd or a noble gas.", "properties": {"valence offset": {"bar": "missed, with a mean error in a change of 0.92 eV, against a bar of 0.35 and 1.76 for predicting no change", "least_change_taken_as_resolved": "0.95 eV"}, "conduction offset": {"bar": "missed, with a mean error in a change of 0.70 eV, against a bar of 0.35 and 1.42 for predicting no change", "least_change_taken_as_resolved": "0.95 eV"}}}, "known_limit": "Our DFT code often warns that a k-mesh, which is shifted off Γ, lacks the crystal's symmetry. For 107 bulk crystals with that warning, the HSE06 gaps were within 0.1 eV of VASP's. Its effect on the slabs is untested.", "warnings": ["Nothing tests how far the two crystals would react in time, or whether this interface could be grown. Other faces, endings or oxygen contents can give very different values."], "caution": "Some of these results are doubtful; see the notes after them.", "substrate": {"formula": "AgCl", "space_group": "Fm-3m", "lattice_lengths_A": [5.502, 5.502, 5.502], "face": "(110)", "cells_in_the_ending": 1, "outer_planes_before_relaxing": "AgCl, AgCl at 1.9 Å", "on_the_relaxed_bare_face": "each element's outermost atom lies at a depth of 0.0 Å for Cl and 0.7 Å for Ag", "hse06_gap_eV": 2.36, "r2scan_rvv10_gap_without_spin_orbit_coupling_eV": 1.42, "spin_orbit_coupling_included": true, "bare_ionisation_energy_eV": 6.9, "bare_electron_affinity_eV": 4.54}, "film": {"formula": "BPO4", "space_group": "I-4", "lattice_lengths_A": [4.308, 4.308, 6.648], "face": "(100)", "cells_in_the_ending": 1, "outer_planes_before_relaxing": "O, O at 0.5 Å, BP at 1.1 Å, O at 1.7 Å (the cut goes through a plane of O₂, and leaves it partly filled, with O)", "on_the_relaxed_bare_face": "each element's outermost atom lies at a depth of 0.0 Å for O, 1.0 Å for P and 1.4 Å for B", "note": "The lattice lengths are the unstrained crystal's, and the bare levels the strained film's.", "hse06_gap_eV": 9.64, "r2scan_rvv10_gap_without_spin_orbit_coupling_eV": 8.28, "spin_orbit_coupling_included": false, "bare_ionisation_energy_eV": 11.62, "bare_electron_affinity_eV": 1.98}, "fit": "3 cells of BPO₄(100) on 4 of AgCl(110), with [011] along [1-10], in 85.6 Å² and 258 atoms; the film is strained by +4.3% and −4.4% in the plane and +0.7% along its normal", "values": {"valence_offset_eV": -5.52, "conduction_offset_eV": 1.76, "work_of_separation_J_per_m2": 0.22, "shortest_distance_across_A": 2.36, "interface_dipole_eV": -0.8, "alignment": "straddling (type I), with the lower conduction edge in AgCl and the higher valence edge in AgCl"}, "standard_errors": {}, "definitions": {"valence_offset_eV": "The film's valence edge less the substrate's.", "conduction_offset_eV": "The film's conduction edge less the substrate's.", "work_of_separation_J_per_m2": "The energy to part the interface into two relaxed slabs, with the film still strained.", "shortest_distance_across_A": "The shortest distance between an atom of the substrate and one of the film.", "interface_dipole_eV": "How far joining raises the film's levels against the substrate's, from where a common vacuum level puts them."}, "search": ["the learned potential PET-MAD, with D3's dispersion, relaxed 32 placings, and has a work of separation of 0.40 J/m² for this one", "AgCl ends, before relaxing and in one cell of its face, in AgCl, AgCl at 1.9 Å", "BPO₄ ends, before relaxing and in one cell of its face, in O, O at 0.5 Å, BP at 1.1 Å, O at 1.7 Å (the cut goes through a plane of O₂, and leaves it partly filled, with O)"], "other_endings": [], "bonding": "shortest distance across 2.36 Å (O–Ag, the film's atom first); contacts within 1.17 times their covalent radii and 0.7 Å of both atoms' shortest: O–Ag 1.2 per nm² at 2.36 Å", "structure": {"cell_A": [[7.781, 0.0, 0.0], [0.0, 11.004, 0.0], [0.0, 0.0, 57.6]], "symbols": "Ag Cl Ag Cl Ag Cl Ag Cl Ag Cl Ag Cl Ag Cl Ag Cl Ag Cl Ag Cl Ag Cl Ag Cl Ag Cl Ag Cl Ag Cl Ag Cl Ag Cl Ag Cl Ag Cl Ag Cl Ag Cl Ag Cl Ag Cl Ag Cl Ag Cl Ag Cl Ag Cl Ag Cl Ag Cl Ag Cl Ag Cl Ag Cl Ag Cl Ag Cl Ag Cl Ag Cl Ag Cl Ag Cl Ag Cl Ag Cl Ag Cl Ag Cl Ag Cl Ag Cl Ag Cl Ag Cl Ag Cl Ag Cl O O B P O O O O B P O O O O B P O O O O B P O O O O B P O O O O B P O O O O B P O O O O B P O O O O B P O O O O B P O O O O B P O O O O B P O O O O B P O O O O B P O O O O B P O O O O B P O O O O B P O O O O B P O O O O B P O O O O B P O O O O B P O O O O B P O O O O B P O O O O B P O O O O B P O O O O B P O O O O B P O O", "substrate_atoms": 96, "positions_from_the_learned_potential_A": [[1.94, 2.77, 7.35], [1.95, 0.02, 7.03], [0.01, 0.02, 8.92], [7.78, 2.77, 9.15], [1.94, 2.75, 11.09], [1.95, 0.01, 11.0], [0.0, 0.0, 12.99], [0.0, 2.75, 12.99], [1.95, 2.75, 14.94], [1.95, 0.0, 14.94], [0.0, 0.0, 16.88], [0.0, 2.75, 16.88], [1.95, 2.75, 18.83], [1.95, 0.0, 18.83], [0.0, 0.0, 20.77], [0.0, 2.75, 20.77], [1.95, 2.75, 22.72], [1.95, 0.0, 22.72], [0.12, 0.08, 24.84], [0.04, 2.73, 24.61], [1.67, 2.76, 26.78], [2.15, 0.11, 26.81], [7.49, 10.68, 28.51], [7.21, 2.08, 28.36], [1.94, 8.27, 7.35], [1.95, 5.52, 7.03], [0.01, 5.52, 8.92], [7.78, 8.27, 9.15], [1.94, 8.25, 11.09], [1.95, 5.51, 11.0], [0.0, 5.5, 12.99], [0.0, 8.25, 12.99], [1.95, 8.25, 14.94], [1.95, 5.5, 14.94], [0.0, 5.5, 16.88], [0.0, 8.25, 16.88], [1.95, 8.25, 18.83], [1.95, 5.5, 18.83], [0.0, 5.5, 20.77], [0.0, 8.25, 20.77], [1.95, 8.25, 22.72], [1.95, 5.5, 22.72], [7.54, 5.52, 24.72], [0.05, 8.35, 24.64], [1.97, 8.34, 26.76], [1.75, 5.61, 26.43], [0.29, 4.77, 28.44], [0.06, 8.3, 28.63], [5.83, 2.77, 7.35], [5.84, 0.02, 7.03], [3.9, 0.02, 8.92], [3.89, 2.77, 9.15], [5.83, 2.75, 11.09], [5.84, 0.01, 11.0], [3.89, 0.0, 12.99], [3.89, 2.75, 12.99], [5.84, 2.75, 14.94], [5.84, 0.0, 14.94], [3.89, 0.0, 16.88], [3.89, 2.75, 16.88], [5.84, 2.75, 18.83], [5.84, 0.0, 18.83], [3.89, 0.0, 20.77], [3.89, 2.75, 20.77], [5.84, 2.75, 22.72], [5.84, 0.0, 22.72], [3.74, 10.92, 24.6], [3.9, 2.79, 24.69], [4.97, 2.6, 27.16], [5.7, 10.84, 26.24], [4.32, 11.0, 28.48], [3.12, 3.51, 28.85], [5.83, 8.27, 7.35], [5.84, 5.52, 7.03], [3.9, 5.52, 8.92], [3.89, 8.27, 9.15], [5.83, 8.25, 11.09], [5.84, 5.51, 11.0], [3.89, 5.5, 12.99], [3.89, 8.25, 12.99], [5.84, 8.25, 14.94], [5.84, 5.5, 14.94], [3.89, 5.5, 16.88], [3.89, 8.25, 16.88], [5.84, 8.25, 18.83], [5.84, 5.5, 18.83], [3.89, 5.5, 20.77], [3.89, 8.25, 20.77], [5.84, 8.25, 22.72], [5.84, 5.5, 22.72], [3.96, 5.45, 24.87], [3.89, 8.1, 24.6], [6.02, 7.96, 26.6], [5.87, 5.26, 26.86], [3.12, 6.03, 28.93], [4.11, 8.3, 28.36], [0.52, 4.67, 50.57], [5.84, 4.13, 50.01], [4.81, 3.79, 49.18], [7.24, 4.74, 49.59], [6.84, 6.23, 49.12], [1.74, 1.11, 48.33], [7.42, 4.0, 48.22], [1.95, 4.38, 47.81], [0.67, 3.96, 47.23], [0.68, 1.17, 47.2], [0.73, 2.59, 46.66], [0.42, 4.88, 46.11], [3.58, 3.88, 46.04], [5.85, 4.35, 45.59], [4.59, 3.92, 44.97], [7.17, 4.84, 44.98], [7.17, 6.25, 44.35], [1.71, 1.21, 43.92], [7.48, 3.85, 43.86], [1.95, 4.36, 43.41], [0.7, 3.91, 42.8], [0.67, 1.18, 42.8], [0.69, 2.58, 42.18], [0.41, 4.87, 41.75], [3.59, 3.85, 41.69], [5.84, 4.36, 41.24], [4.59, 3.91, 40.63], [7.16, 4.85, 40.63], [7.17, 6.25, 40.01], [1.71, 1.21, 39.58], [7.48, 3.85, 39.52], [1.95, 4.36, 39.07], [0.7, 3.91, 38.46], [0.67, 1.18, 38.46], [0.69, 2.58, 37.85], [0.41, 4.87, 37.41], [3.59, 3.85, 37.35], [5.84, 4.36, 36.9], [4.59, 3.9, 36.3], [7.16, 4.84, 36.29], [7.19, 6.25, 35.67], [1.69, 1.19, 35.21], [7.48, 3.86, 35.14], [1.96, 4.31, 34.58], [0.65, 3.92, 34.04], [0.69, 1.18, 34.06], [0.66, 2.57, 33.43], [0.28, 4.89, 33.03], [3.72, 3.89, 32.92], [5.76, 4.76, 32.11], [4.8, 3.79, 32.09], [7.29, 4.92, 31.7], [7.41, 6.43, 31.27], [7.74, 4.04, 30.62], [3.11, 8.34, 50.57], [0.65, 7.8, 50.01], [7.41, 7.46, 49.18], [2.06, 8.41, 49.59], [1.65, 9.9, 49.12], [4.34, 4.78, 48.33], [2.24, 7.66, 48.22], [4.55, 8.05, 47.81], [3.27, 7.63, 47.23], [3.27, 4.84, 47.2], [3.32, 6.26, 46.66], [3.01, 8.55, 46.11], [6.18, 7.55, 46.04], [0.66, 8.02, 45.59], [7.18, 7.59, 44.97], [1.98, 8.51, 44.98], [1.98, 9.92, 44.35], [4.3, 4.87, 43.92], [2.29, 7.51, 43.86], [4.55, 8.03, 43.41], [3.29, 7.58, 42.8], [3.27, 4.85, 42.8], [3.28, 6.25, 42.18], [3.0, 8.54, 41.75], [6.18, 7.51, 41.69], [0.66, 8.03, 41.24], [7.18, 7.58, 40.63], [1.97, 8.51, 40.63], [1.98, 9.92, 40.01], [4.3, 4.87, 39.58], [2.29, 7.51, 39.52], [4.55, 8.03, 39.07], [3.29, 7.58, 38.46], [3.27, 4.85, 38.46], [3.28, 6.25, 37.85], [3.0, 8.54, 37.41], [6.18, 7.51, 37.35], [0.66, 8.03, 36.9], [7.18, 7.57, 36.31], [1.98, 8.51, 36.29], [2.0, 9.91, 35.67], [4.29, 4.87, 35.22], [2.28, 7.51, 35.16], [4.54, 7.99, 34.64], [3.24, 7.59, 34.07], [3.29, 4.86, 34.08], [3.27, 6.25, 33.45], [2.88, 8.57, 33.07], [6.26, 7.55, 32.95], [0.54, 8.44, 32.22], [7.36, 7.49, 32.13], [2.07, 8.48, 31.75], [2.25, 9.98, 31.25], [2.43, 7.43, 30.81], [5.71, 1.0, 50.57], [3.24, 0.47, 50.01], [2.22, 0.12, 49.18], [4.65, 1.07, 49.59], [4.25, 2.56, 49.12], [6.93, 8.44, 48.33], [4.83, 0.33, 48.22], [7.14, 0.72, 47.81], [5.86, 0.29, 47.23], [5.86, 8.5, 47.2], [5.91, 9.93, 46.66], [5.6, 1.21, 46.11], [0.99, 0.22, 46.04], [3.25, 0.68, 45.59], [1.99, 0.25, 44.97], [4.57, 1.18, 44.98], [4.58, 2.58, 44.35], [6.9, 8.54, 43.92], [4.89, 0.18, 43.86], [7.14, 0.69, 43.41], [5.88, 0.25, 42.8], [5.86, 8.51, 42.8], [5.87, 9.92, 42.18], [5.6, 1.21, 41.75], [1.0, 0.18, 41.69], [3.25, 0.69, 41.24], [1.99, 0.25, 40.63], [4.57, 1.18, 40.63], [4.58, 2.58, 40.01], [6.9, 8.54, 39.58], [4.89, 0.18, 39.52], [7.14, 0.69, 39.07], [5.88, 0.25, 38.46], [5.86, 8.51, 38.46], [5.87, 9.92, 37.85], [5.6, 1.21, 37.41], [1.0, 0.18, 37.35], [3.25, 0.69, 36.9], [1.99, 0.23, 36.3], [4.57, 1.18, 36.29], [4.6, 2.58, 35.66], [6.88, 8.55, 35.23], [4.89, 0.2, 35.14], [7.14, 0.64, 34.57], [5.83, 0.23, 34.04], [5.86, 8.52, 34.11], [5.83, 9.9, 33.45], [5.45, 1.18, 33.0], [1.11, 0.21, 32.9], [3.15, 1.06, 32.07], [2.2, 0.09, 32.06], [4.68, 1.19, 31.67], [4.88, 2.7, 31.26], [5.08, 0.26, 30.61]], "relaxed_positions_A": [[1.94, 2.77, 7.35], [1.95, 0.02, 7.03], [0.01, 0.02, 8.92], [7.78, 2.77, 9.15], [1.94, 2.75, 11.09], [1.95, 0.01, 11.0], [0.0, 0.0, 12.99], [0.0, 2.75, 12.99], [1.95, 2.75, 14.94], [1.95, 0.0, 14.94], [0.0, 0.0, 16.88], [0.0, 2.75, 16.88], [1.95, 2.75, 18.83], [1.95, 0.0, 18.83], [0.0, 0.0, 20.77], [0.0, 2.75, 20.77], [1.95, 2.75, 22.72], [1.95, 0.0, 22.72], [0.11, 0.06, 24.72], [0.06, 2.73, 24.7], [1.94, 2.72, 26.59], [2.17, 0.11, 26.95], [7.49, 10.61, 28.26], [6.93, 1.97, 28.64], [1.94, 8.27, 7.35], [1.95, 5.52, 7.03], [0.01, 5.52, 8.92], [7.78, 8.27, 9.15], [1.94, 8.25, 11.09], [1.95, 5.51, 11.0], [0.0, 5.5, 12.99], [0.0, 8.25, 12.99], [1.95, 8.25, 14.94], [1.95, 5.5, 14.94], [0.0, 5.5, 16.88], [0.0, 8.25, 16.88], [1.95, 8.25, 18.83], [1.95, 5.5, 18.83], [0.0, 5.5, 20.77], [0.0, 8.25, 20.77], [1.95, 8.25, 22.72], [1.95, 5.5, 22.72], [7.57, 5.53, 24.67], [0.08, 8.35, 24.69], [2.15, 8.29, 26.81], [1.7, 5.58, 26.47], [0.21, 4.29, 28.17], [0.24, 8.28, 28.65], [5.83, 2.77, 7.35], [5.84, 0.02, 7.03], [3.9, 0.02, 8.92], [3.89, 2.77, 9.15], [5.83, 2.75, 11.09], [5.84, 0.01, 11.0], [3.89, 0.0, 12.99], [3.89, 2.75, 12.99], [5.84, 2.75, 14.94], [5.84, 0.0, 14.94], [3.89, 0.0, 16.88], [3.89, 2.75, 16.88], [5.84, 2.75, 18.83], [5.84, 0.0, 18.83], [3.89, 0.0, 20.77], [3.89, 2.75, 20.77], [5.84, 2.75, 22.72], [5.84, 0.0, 22.72], [3.71, 10.87, 24.57], [3.93, 2.78, 24.68], [4.92, 2.59, 27.13], [5.71, 10.89, 26.19], [4.37, 10.99, 28.41], [3.03, 3.48, 28.94], [5.83, 8.27, 7.35], [5.84, 5.52, 7.03], [3.9, 5.52, 8.92], [3.89, 8.27, 9.15], [5.83, 8.25, 11.09], [5.84, 5.51, 11.0], [3.89, 5.5, 12.99], [3.89, 8.25, 12.99], [5.84, 8.25, 14.94], [5.84, 5.5, 14.94], [3.89, 5.5, 16.88], [3.89, 8.25, 16.88], [5.84, 8.25, 18.83], [5.84, 5.5, 18.83], [3.89, 5.5, 20.77], [3.89, 8.25, 20.77], [5.84, 8.25, 22.72], [5.84, 5.5, 22.72], [3.91, 5.45, 24.76], [3.9, 8.09, 24.72], [6.13, 7.98, 26.63], [5.79, 5.25, 26.9], [3.5, 5.95, 28.52], [4.33, 8.31, 28.53], [0.5, 4.7, 50.53], [5.82, 4.17, 49.97], [4.79, 3.82, 49.14], [7.22, 4.77, 49.55], [6.82, 6.26, 49.08], [1.72, 1.14, 48.29], [7.4, 4.03, 48.18], [1.93, 4.41, 47.77], [0.65, 3.99, 47.19], [0.66, 1.2, 47.16], [0.71, 2.63, 46.62], [0.4, 4.91, 46.07], [3.57, 3.92, 46.0], [5.83, 4.38, 45.55], [4.57, 3.95, 44.93], [7.15, 4.87, 44.94], [7.15, 6.28, 44.31], [1.69, 1.24, 43.88], [7.46, 3.88, 43.82], [1.94, 4.39, 43.37], [0.68, 3.94, 42.76], [0.66, 1.21, 42.76], [0.67, 2.61, 42.14], [0.39, 4.91, 41.71], [3.57, 3.88, 41.65], [5.83, 4.39, 41.2], [4.57, 3.94, 40.59], [7.14, 4.88, 40.59], [7.15, 6.28, 39.97], [1.69, 1.24, 39.54], [7.46, 3.88, 39.48], [1.94, 4.39, 39.03], [0.68, 3.94, 38.42], [0.66, 1.21, 38.42], [0.67, 2.61, 37.81], [0.39, 4.91, 37.37], [3.57, 3.88, 37.31], [5.83, 4.39, 36.86], [4.57, 3.94, 36.25], [7.15, 4.87, 36.24], [7.17, 6.28, 35.63], [1.67, 1.22, 35.17], [7.47, 3.88, 35.12], [1.95, 4.34, 34.54], [0.63, 3.95, 33.98], [0.67, 1.2, 34.01], [0.65, 2.6, 33.39], [0.25, 4.93, 33.02], [3.71, 3.91, 32.87], [5.75, 4.78, 32.06], [4.81, 3.81, 32.02], [7.29, 4.92, 31.64], [7.42, 6.43, 31.23], [7.77, 4.0, 30.63], [3.09, 8.37, 50.53], [0.63, 7.83, 49.97], [7.39, 7.49, 49.14], [2.04, 8.44, 49.55], [1.63, 9.93, 49.08], [4.32, 4.81, 48.29], [2.22, 7.69, 48.18], [4.53, 8.08, 47.77], [3.25, 7.66, 47.19], [3.25, 4.87, 47.16], [3.3, 6.29, 46.62], [2.99, 8.58, 46.07], [6.16, 7.58, 46.0], [0.64, 8.05, 45.55], [7.16, 7.62, 44.93], [1.96, 8.54, 44.94], [1.96, 9.95, 44.31], [4.28, 4.91, 43.88], [2.28, 7.55, 43.82], [4.53, 8.06, 43.37], [3.27, 7.61, 42.76], [3.25, 4.88, 42.76], [3.26, 6.28, 42.14], [2.99, 8.57, 41.71], [6.17, 7.55, 41.65], [0.64, 8.06, 41.2], [7.16, 7.61, 40.59], [1.95, 8.55, 40.59], [1.96, 9.95, 39.97], [4.28, 4.91, 39.54], [2.28, 7.55, 39.48], [4.53, 8.06, 39.03], [3.27, 7.61, 38.42], [3.25, 4.88, 38.42], [3.26, 6.28, 37.81], [2.99, 8.57, 37.37], [6.17, 7.55, 37.31], [0.64, 8.06, 36.86], [7.16, 7.61, 36.25], [1.96, 8.53, 36.24], [1.99, 9.94, 35.63], [4.27, 4.89, 35.18], [2.27, 7.53, 35.13], [4.53, 8.01, 34.59], [3.22, 7.62, 34.01], [3.28, 4.88, 34.01], [3.26, 6.28, 33.41], [2.84, 8.61, 33.06], [6.26, 7.57, 32.9], [0.53, 8.47, 32.17], [7.36, 7.51, 32.06], [2.07, 8.5, 31.7], [2.25, 10.01, 31.22], [2.46, 7.43, 30.81], [5.69, 1.03, 50.53], [3.23, 0.5, 49.97], [2.2, 0.15, 49.14], [4.63, 1.1, 49.55], [4.23, 2.59, 49.08], [6.91, 8.48, 48.29], [4.81, 0.36, 48.18], [7.12, 0.75, 47.77], [5.84, 0.32, 47.19], [5.85, 8.54, 47.16], [5.89, 9.96, 46.62], [5.58, 1.24, 46.07], [0.97, 0.25, 46.0], [3.23, 0.71, 45.55], [1.97, 0.28, 44.93], [4.55, 1.21, 44.94], [4.56, 2.61, 44.31], [6.88, 8.57, 43.88], [4.87, 0.21, 43.82], [7.12, 0.72, 43.37], [5.86, 0.28, 42.76], [5.84, 8.55, 42.76], [5.86, 9.95, 42.14], [5.58, 1.24, 41.71], [0.98, 0.21, 41.65], [3.23, 0.72, 41.2], [1.97, 0.28, 40.59], [4.55, 1.21, 40.59], [4.56, 2.61, 39.97], [6.88, 8.57, 39.54], [4.87, 0.21, 39.48], [7.12, 0.72, 39.03], [5.86, 0.28, 38.42], [5.84, 8.55, 38.42], [5.86, 9.95, 37.81], [5.58, 1.24, 37.37], [0.98, 0.21, 37.31], [3.23, 0.72, 36.86], [1.97, 0.27, 36.24], [4.55, 1.2, 36.24], [4.58, 2.61, 35.63], [6.86, 8.57, 35.19], [4.87, 0.21, 35.12], [7.13, 0.67, 34.55], [5.82, 0.26, 33.99], [5.85, 8.54, 34.04], [5.83, 9.93, 33.41], [5.43, 1.22, 33.01], [1.09, 0.22, 32.87], [3.12, 1.1, 32.09], [2.19, 0.11, 32.02], [4.66, 1.2, 31.65], [4.88, 2.7, 31.24], [5.04, 0.2, 30.66]], "largest_force_eV_per_A": 0.038}, "notes_on_the_results": {"warnings": ["BPO₄'s bare levels, and so the dipole, are those of its partly filled plane, and may be far from a real surface's. So may the line-up, where the crystals hardly bond.", "The joined cell has rearranged, moving an atom of Ag in AgCl by 1.3 Å, and another search could end elsewhere.", "Alone, the slab of AgCl has rearranged, moving an atom of Ag by 2.5 Å. Its bare levels are that slab's, and the work is measured against it."]}, "run_times": ["structure search with the learned potential PET-MAD and D3 (258 atoms): 1,124 s on 16 vCPUs (AMD EPYC).", "r²SCAN+rVV10 potentials and edges of a bulk crystal in our DFT code, 2 runs (2 to 6 atoms): 7 s each on 16 vCPUs (AMD EPYC, Intel Xeon).", "HSE06 band edges of a bulk crystal in our DFT code, 2 runs (2 to 6 atoms): 7 to 9 s each on 16 vCPUs (AMD EPYC, Intel Xeon).", "r²SCAN+rVV10 relaxation of a slab in our DFT code, 3 runs (96 to 258 atoms): 101 to 1,225 s each on 16 vCPUs (AMD EPYC).", "r²SCAN+rVV10 single point of a slab in our DFT code, 3 runs (96 to 258 atoms): 87 to 346 s each on 16 vCPUs (AMD EPYC, Intel Xeon)."]}